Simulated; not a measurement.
{"series": "Wet etching by OH⁻, with no further water molecules: SiF₃ bound to N", "what_changes": "the group that leaves", "about": "These values are gathered from the members' own records, and the series may have further members that aren't given here. A pair of members is compared in the methods that have both. The methods disagree on it if two put it in opposite orders, each by more than any stated margin, and it's otherwise too close to tell if one is within that margin. Signs are counted likewise. A percentage is null where the mean size is within the margin. Agreement between methods doesn't show that they're right.", "quantities": [{"quantity": "the free-energy barrier at 25 °C, in kJ/mol, as the largest rise from the separate reactants, their complex or an intermediate", "methods_and_checks": ["Each cluster is a free molecule, whose name gives the bond that breaks after a dash, or as atoms 1 and 2 of its SMILES, and one step's rate isn't a film's etch rate. The functionals' values are def2-TZVPD single points by PySCF 2.15.1, in SMD water unless another continuum is named, on B3LYP-D4's structures, which a learned potential proposed, and with B3LYP-D4's vibrations. Any CCSD(T) is Psi4 1.11's DLPNO, with MP2's correction to the basis limit and ωB97M-V's solvation. The separate reactants are the cluster alone, and the etchant with its waters, each at 1 mol/L but for water, which is pure. Every method's barrier is along the path whose top is the lowest found by ωB97M-V, though it may start from a minimum beside that path, and every method's highest free energy is on that same path, which needn't be the lowest by the other methods. These calculations missed their check against measurements. ωB97M-V's barriers are 13 kJ/mol (17%) off on average for molecules in water, and order 49 of 53 clearly different pairs rightly, but its differences are about as far off as the measured ones are large. Against films' etch rates it's 27 kJ/mol (30%) off for Si, Ge and their compounds, and 44 (54%) too low for metals' oxides. It orders only 24 of 35 clear pairs of films rightly, and wrongly makes nitride faster than silica in dilute HF, and Ge slower than Si in H₂O₂.", "The continuum alone hydrates a small ion too weakly, so with few waters the separate reactants lie too high, by tens of kJ/mol where there are none, and the levels above them are too low. The barrier can still be much higher, with so little water to carry a proton or hydrate the group that leaves.", "Water's own path also runs in such a bath, so a barrier above water's doesn't mean that this etchant slows the step."], "members": [{"member": "SiF₃–NHSiH₃", "note": "Associative.", "ωB97M-V": 117.7, "PBE0-D3(BJ)": 107.0, "r²SCAN-D4": 104.5, "LC-ωPBE-D3(BJ)": 115.8, "CCSD(T)": 119.2, "ωB97M-V in C-PCM": 121.8}, {"member": "SiF₃–N(SiH₃)₂", "note": "Associative.", "ωB97M-V": 100.1, "PBE0-D3(BJ)": 91.6, "r²SCAN-D4": 86.9, "LC-ωPBE-D3(BJ)": 106.7, "CCSD(T)": 94.7, "ωB97M-V in C-PCM": 96.1}], "agreement": {"margin": 4.0, "all methods": {"on_each_member's_sign": {"agree": 2, "disagree": 0}, "on_each_pair's_order": {"agree": 1, "disagree": 0}}, "PBE0-D3(BJ) against ωB97M-V": {"on_each_member's_sign": {"agree": 2, "disagree": 0}, "on_each_pair's_order": {"agree": 1, "disagree": 0}, "mean_difference": -9.6, "mean_absolute_difference_as_percent_of_the_mean_size": 8.8, "mean_absolute_difference_in_changes_between_members_as_percent_of_their_mean_size": 12.5}, "r²SCAN-D4 against ωB97M-V": {"on_each_member's_sign": {"agree": 2, "disagree": 0}, "on_each_pair's_order": {"agree": 1, "disagree": 0}, "mean_difference": -13.2, "mean_absolute_difference_as_percent_of_the_mean_size": 12.1, "mean_absolute_difference_in_changes_between_members_as_percent_of_their_mean_size": 0.0}, "LC-ωPBE-D3(BJ) against ωB97M-V": {"on_each_member's_sign": {"agree": 2, "disagree": 0}, "on_each_pair's_order": {"agree": 1, "disagree": 0}, "mean_difference": 2.35, "mean_absolute_difference_as_percent_of_the_mean_size": 3.9, "mean_absolute_difference_in_changes_between_members_as_percent_of_their_mean_size": 48.3}, "CCSD(T) against ωB97M-V": {"on_each_member's_sign": {"agree": 2, "disagree": 0}, "on_each_pair's_order": {"agree": 1, "disagree": 0}, "mean_difference": -1.95, "mean_absolute_difference_as_percent_of_the_mean_size": 3.2, "mean_absolute_difference_in_changes_between_members_as_percent_of_their_mean_size": 39.2}, "ωB97M-V in C-PCM against ωB97M-V": {"on_each_member's_sign": {"agree": 2, "disagree": 0}, "on_each_pair's_order": {"agree": 1, "disagree": 0}, "mean_difference": 0.05, "mean_absolute_difference_as_percent_of_the_mean_size": 3.7, "mean_absolute_difference_in_changes_between_members_as_percent_of_their_mean_size": 46.0}}}, {"quantity": "the path's highest free energy above the separate reactants at 25 °C, in kJ/mol", "methods_and_checks": ["Each cluster is a free molecule, whose name gives the bond that breaks after a dash, or as atoms 1 and 2 of its SMILES, and one step's rate isn't a film's etch rate. The functionals' values are def2-TZVPD single points by PySCF 2.15.1, in SMD water unless another continuum is named, on B3LYP-D4's structures, which a learned potential proposed, and with B3LYP-D4's vibrations. Any CCSD(T) is Psi4 1.11's DLPNO, with MP2's correction to the basis limit and ωB97M-V's solvation. The separate reactants are the cluster alone, and the etchant with its waters, each at 1 mol/L but for water, which is pure. Every method's barrier is along the path whose top is the lowest found by ωB97M-V, though it may start from a minimum beside that path, and every method's highest free energy is on that same path, which needn't be the lowest by the other methods. These calculations missed their check against measurements. ωB97M-V's barriers are 13 kJ/mol (17%) off on average for molecules in water, and order 49 of 53 clearly different pairs rightly, but its differences are about as far off as the measured ones are large. Against films' etch rates it's 27 kJ/mol (30%) off for Si, Ge and their compounds, and 44 (54%) too low for metals' oxides. It orders only 24 of 35 clear pairs of films rightly, and wrongly makes nitride faster than silica in dilute HF, and Ge slower than Si in H₂O₂.", "The continuum alone hydrates a small ion too weakly, so with few waters the separate reactants lie too high, by tens of kJ/mol where there are none, and the levels above them are too low. The barrier can still be much higher, with so little water to carry a proton or hydrate the group that leaves.", "Water's own path also runs in such a bath, so a barrier above water's doesn't mean that this etchant slows the step."], "members": [{"member": "SiF₃–NHSiH₃", "ωB97M-V": 7.8, "PBE0-D3(BJ)": 7.0, "r²SCAN-D4": 1.2, "LC-ωPBE-D3(BJ)": 12.7, "CCSD(T)": 10.9, "ωB97M-V in C-PCM": -10.6}, {"member": "SiF₃–N(SiH₃)₂", "ωB97M-V": 23.6, "PBE0-D3(BJ)": 27.0, "r²SCAN-D4": 20.8, "LC-ωPBE-D3(BJ)": 28.4, "CCSD(T)": 27.4, "ωB97M-V in C-PCM": 23.4}], "agreement": {"margin": 4.0, "all methods": {"on_each_member's_sign": {"agree": 1, "disagree": 1}, "on_each_pair's_order": {"agree": 1, "disagree": 0}}, "PBE0-D3(BJ) against ωB97M-V": {"on_each_member's_sign": {"agree": 2, "disagree": 0}, "on_each_pair's_order": {"agree": 1, "disagree": 0}, "mean_difference": 1.3, "mean_absolute_difference_as_percent_of_the_mean_size": 13.4, "mean_absolute_difference_in_changes_between_members_as_percent_of_their_mean_size": 26.6}, "r²SCAN-D4 against ωB97M-V": {"on_each_member's_sign": {"agree": 1, "disagree": 0, "too_close_to_tell": 1}, "on_each_pair's_order": {"agree": 1, "disagree": 0}, "mean_difference": -4.7, "mean_absolute_difference_as_percent_of_the_mean_size": 29.9, "mean_absolute_difference_in_changes_between_members_as_percent_of_their_mean_size": 24.1}, "LC-ωPBE-D3(BJ) against ωB97M-V": {"on_each_member's_sign": {"agree": 2, "disagree": 0}, "on_each_pair's_order": {"agree": 1, "disagree": 0}, "mean_difference": 4.85, "mean_absolute_difference_as_percent_of_the_mean_size": 30.9, "mean_absolute_difference_in_changes_between_members_as_percent_of_their_mean_size": 0.6}, "CCSD(T) against ωB97M-V": {"on_each_member's_sign": {"agree": 2, "disagree": 0}, "on_each_pair's_order": {"agree": 1, "disagree": 0}, "mean_difference": 3.45, "mean_absolute_difference_as_percent_of_the_mean_size": 22.0, "mean_absolute_difference_in_changes_between_members_as_percent_of_their_mean_size": 4.4}, "ωB97M-V in C-PCM against ωB97M-V": {"on_each_member's_sign": {"agree": 1, "disagree": 1}, "on_each_pair's_order": {"agree": 1, "disagree": 0}, "mean_difference": -9.3, "mean_absolute_difference_as_percent_of_the_mean_size": 59.2, "mean_absolute_difference_in_changes_between_members_as_percent_of_their_mean_size": 115.2}}}]}